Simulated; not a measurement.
{"series": "Thermal ALD from Mo((CH3)3CN)2(N(CH3)2)2 and SiH3CH3", "what_changes": "the film or its face", "about": "These values are gathered from the members' own records, and the series may have further members that aren't given here. A pair of members is compared in the methods that have both. The methods disagree on it if two put it in opposite orders, each by more than any stated margin, and it's otherwise too close to tell if one is within that margin. Signs are counted likewise. A percentage is null where the mean size is within the margin. Agreement between methods doesn't show that they're right.", "quantities": [{"quantity": "the lowest temperature at which the precursor by itself goes on depositing its metal, or a carbide, nitride, oxide or phosphide of it, in K", "methods_and_checks": ["Our own mean-field simulations of thermal ALD on one face of the film, every 25 °C from 50 to 650 °C, with rate constants from plane-wave DFT: rev-vdW-DF2's structures and vibrations, and each functional's single points. Doses are 10 Pa of the precursor for 2 s and 100 Pa of each co-reactant for 10 s. optB88-vdW is close kin to rev-vdW-DF2, and RPBE has no dispersion, which can give a molecule a false barrier to landing. The model has only the film's own surface and buries free carbon only where a quantity says so, so it can miss the decomposition that ends a real window. It assumes that by-products never return, so that an uphill cycle can run, that a dose of Si or B limits itself, and that just one layer of a compound film can react in a cycle, and mixes freely. It also assumes that H and a co-reactant's own species don't crowd the precursor's, though in DFT's layers they do. Many windows rest on that, so a note gives rev-vdW-DF2's value with shared crowding where it differs. Each cycle has its own list of steps, whose choice can change a carbon-bearing precursor's growth hundreds of times, and decide whether there is any. A full layer can jam, since a step's products need their whole size in it, which can give a false lack of growth. Growth can be very sensitive to those sizes: making one residue 7% smaller cut one cycle's a hundredfold, and giving fragments that differ only in H their own sizes, in place of one, moved some onsets by over 200 K, in several functionals alike. Growth counts as the film's where it's near its composition, the precursor doesn't go on depositing with its residues, and no one foreign solid stays favoured, with over one atom a nm² of its foreign elements on the face, through all the doses (in unlimited growth, the precursor's) of the last cycle, or of most of the last ones where they swing. One usually is after some dose, so a real film may be impure. Growth doesn't count as self-limited where a longer dose of the precursor, or of a co-reactant with Al or Zn, was found to raise the deposit steeply, to several layers. All four functionals put every checked deposition from a halide, a carbonyl or RuO4 too far uphill, by about half of its enthalpy's mean size, so a lack of growth, or etching, may be false even where they agree. This model missed our pass mark against published processes (70% of each outcome right, and temperatures within 50 K, better than guessing their median and 75% in order). So did an earlier version, whose cases guided its changes. It ran at its own doses, on flat faces, and is fitted to no case, but wasn't built blind to any. Growth counted, self-limited or not, at any temperature that the paper tried, unless one foreign solid stayed favoured. The figures are rev-vdW-DF2's. Its new cases are too few for a pass. Of 6 processes that grew the metal, it grew it in 3, but all of those are just old cases with one more dose. In 6 that grew an oxide or a nitride, it grew no metal, but nothing else either. For 7 precursors, its temperatures of decomposition were a mean 219 K from the published ones (42% of the absolute temperature; +162 K with its sign), or 120 K (23%; +40 K) if their carbon can become graphite, against 85 K for guessing their median. Many of the published ones are only upper bounds, and one is disputed. On the old cases, which are no test of the changes, it grew the metal in 19 of the 24 that did (RPBE in 4, and rev-vdW-DF2 in 2 if every adsorbate crowds every other), and wrongly in 3 of the 11 that didn't. It was off by 78 K (16%; +58 K) in 18 lowest reported temperatures of growth, against 47 K for guessing, and by 267 K (50%; +255 K) in 8 of decomposition, or 126 K (24%; +37 K) with graphite, against 86 K. Temperatures outside 50 to 650 °C count as those ends, and without graphite 9 of the 15 precursors didn't decompose below 650 °C. Most of the processes that grew the metal burn the ligands of Ru, Rh or Ir, and none confirms the model's growth from a chloride, or of a silicide or an aluminide. The model also missed our pass mark on published processes for Co, Cu, Ni, Pt, W and four nitrides, with no silicide or aluminide among them. They were listed beforehand, but the model was then changed after runs on closely related cycles, and a few weren't calculated. In rev-vdW-DF2 it grew the metal in 13 of 15 that did (7 if every adsorbate crowds every other, and 4 in RPBE), though two of those were only a Cu precursor's own decomposition. The count stayed at 13 until more of nitrogen's steps were added, which made it 14, but that came after these results had been seen, so the gain is no test. It grew the metal in just 2 of 12 more that had been set aside as poorer tests. It grew a conducting nitride in 2 of 10 that did, and only from 450 °C. Of 28 that gave an oxide, another nitride or nothing, it wrongly grew the conductor in 11 (4 with that crowding), and nothing in 14. With O₂ or O₃ as the only co-reactant, all 12 processes of Co, Cu, Ni and W really gave oxides, but it gave the metal in 7. It was off by a mean 122 K (23% of the absolute temperature; +89 K with its sign) in 11 lowest reported temperatures of growth, most of all on the nitrides, against 79 K for guessing their median. In 11 temperatures of decomposition, many only bounds and none on Cu or Ni, it was off by 264 K (51%; +264 K), or 135 K (26%; +84 K) with graphite, against 66 K. Those figures count as 650 °C the 2 that didn't grow below that, and the 7 that didn't decompose (1 with graphite)."], "members": [{"member": "Mo₃Si(110)", "note": "No temperature can be given in RPBE. With shared crowding, 523 K. Any metal from the precursor by itself grows at this compound face's rates, though it would soon cover the face, so such growth may be false. The precursor's carbon has no sink in the model's main runs, so any that stays shuts the face, and limits the growth by assumption. A lack of deposition by the precursor alone, or a window's upper end, is therefore no sign that it's stable. In the other limit, if its carbon can also become graphite with no barrier, which may be too easy, the precursor alone first goes on depositing at 250 °C in rev-vdW-DF2. Only bare C atoms and chains become graphite, so any other fragments can jam the face, and delay that by over 100 K. Near or below the simulated amounts of N*, DFT's layers rebuild the face or react, so their saturation is unsure, and a real face may go on reacting.", "rev-vdW-DF2": 548.0, "optB88-vdW": 573.0}, {"member": "Mo₅Si₃(110)", "note": "No temperature can be given in RPBE. Any metal from the precursor by itself grows at this compound face's rates, though it would soon cover the face, so such growth may be false. The precursor's carbon has no sink in the model's main runs, so any that stays shuts the face, and limits the growth by assumption. A lack of deposition by the precursor alone, or a window's upper end, is therefore no sign that it's stable. In the other limit, if its carbon can also become graphite with no barrier, which may be too easy, the precursor alone first goes on depositing at 475 °C in rev-vdW-DF2. Only bare C atoms and chains become graphite, so any other fragments can jam the face, and delay that by over 100 K.", "rev-vdW-DF2": 748.0, "optB88-vdW": 798.0}, {"member": "hexagonal MoSi₂(10-11)", "note": "No temperature can be given in RPBE. Any metal from the precursor by itself grows at this compound face's rates, though it would soon cover the face, so such growth may be false. The precursor's carbon has no sink in the model's main runs, so any that stays shuts the face, and limits the growth by assumption. A lack of deposition by the precursor alone, or a window's upper end, is therefore no sign that it's stable. In the other limit, if its carbon can also become graphite with no barrier, which may be too easy, the precursor alone first goes on depositing at 550 °C in rev-vdW-DF2. Only bare C atoms and chains become graphite, so any other fragments can jam the face, and delay that by over 100 K. Near or below the simulated amounts of N*, DFT's layers rebuild the face or react, so their saturation is unsure, and a real face may go on reacting.", "r²SCAN+rVV10": 923.0}, {"member": "tetragonal MoSi₂(110)", "note": "No temperature can be given in rev-vdW-DF2, r²SCAN+rVV10 and RPBE. With shared crowding, 923 K. Any metal from the precursor by itself grows at this compound face's rates, though it would soon cover the face, so such growth may be false. The precursor's carbon has no sink in the model's main runs, so any that stays shuts the face, and limits the growth by assumption. A lack of deposition by the precursor alone, or a window's upper end, is therefore no sign that it's stable. In the other limit, if its carbon can also become graphite with no barrier, which may be too easy, the precursor alone first goes on depositing at 400 °C in rev-vdW-DF2. Only bare C atoms and chains become graphite, so any other fragments can jam the face, and delay that by over 100 K.", "optB88-vdW": 898.0}, {"member": "tetragonal MoSi₂(112)", "note": "No temperature can be given in RPBE. With shared crowding, 573 K. Any metal from the precursor by itself grows at this compound face's rates, though it would soon cover the face, so such growth may be false. The precursor's carbon has no sink in the model's main runs, so any that stays shuts the face, and limits the growth by assumption. A lack of deposition by the precursor alone, or a window's upper end, is therefore no sign that it's stable. In the other limit, if its carbon can also become graphite with no barrier, which may be too easy, the precursor alone first goes on depositing at 500 °C in rev-vdW-DF2. Only bare C atoms and chains become graphite, so any other fragments can jam the face, and delay that by over 100 K. Near or below the simulated amounts of N*, DFT's layers rebuild the face or react, so their saturation is unsure, and a real face may go on reacting.", "rev-vdW-DF2": 773.0, "r²SCAN+rVV10": 523.0, "optB88-vdW": 798.0}]}, {"quantity": "the lowest temperature at which one dose of the precursor by itself leaves a C atom a nm² in broken ligands, in K", "methods_and_checks": ["Our own mean-field simulations of thermal ALD on one face of the film, every 25 °C from 50 to 650 °C, with rate constants from plane-wave DFT: rev-vdW-DF2's structures and vibrations, and each functional's single points. Doses are 10 Pa of the precursor for 2 s and 100 Pa of each co-reactant for 10 s. optB88-vdW is close kin to rev-vdW-DF2, and RPBE has no dispersion, which can give a molecule a false barrier to landing. The model has only the film's own surface and buries free carbon only where a quantity says so, so it can miss the decomposition that ends a real window. It assumes that by-products never return, so that an uphill cycle can run, that a dose of Si or B limits itself, and that just one layer of a compound film can react in a cycle, and mixes freely. It also assumes that H and a co-reactant's own species don't crowd the precursor's, though in DFT's layers they do. Many windows rest on that, so a note gives rev-vdW-DF2's value with shared crowding where it differs. Each cycle has its own list of steps, whose choice can change a carbon-bearing precursor's growth hundreds of times, and decide whether there is any. A full layer can jam, since a step's products need their whole size in it, which can give a false lack of growth. Growth can be very sensitive to those sizes: making one residue 7% smaller cut one cycle's a hundredfold, and giving fragments that differ only in H their own sizes, in place of one, moved some onsets by over 200 K, in several functionals alike. Growth counts as the film's where it's near its composition, the precursor doesn't go on depositing with its residues, and no one foreign solid stays favoured, with over one atom a nm² of its foreign elements on the face, through all the doses (in unlimited growth, the precursor's) of the last cycle, or of most of the last ones where they swing. One usually is after some dose, so a real film may be impure. Growth doesn't count as self-limited where a longer dose of the precursor, or of a co-reactant with Al or Zn, was found to raise the deposit steeply, to several layers. All four functionals put every checked deposition from a halide, a carbonyl or RuO4 too far uphill, by about half of its enthalpy's mean size, so a lack of growth, or etching, may be false even where they agree. This model missed our pass mark against published processes (70% of each outcome right, and temperatures within 50 K, better than guessing their median and 75% in order). So did an earlier version, whose cases guided its changes. It ran at its own doses, on flat faces, and is fitted to no case, but wasn't built blind to any. Growth counted, self-limited or not, at any temperature that the paper tried, unless one foreign solid stayed favoured. The figures are rev-vdW-DF2's. Its new cases are too few for a pass. Of 6 processes that grew the metal, it grew it in 3, but all of those are just old cases with one more dose. In 6 that grew an oxide or a nitride, it grew no metal, but nothing else either. For 7 precursors, its temperatures of decomposition were a mean 219 K from the published ones (42% of the absolute temperature; +162 K with its sign), or 120 K (23%; +40 K) if their carbon can become graphite, against 85 K for guessing their median. Many of the published ones are only upper bounds, and one is disputed. On the old cases, which are no test of the changes, it grew the metal in 19 of the 24 that did (RPBE in 4, and rev-vdW-DF2 in 2 if every adsorbate crowds every other), and wrongly in 3 of the 11 that didn't. It was off by 78 K (16%; +58 K) in 18 lowest reported temperatures of growth, against 47 K for guessing, and by 267 K (50%; +255 K) in 8 of decomposition, or 126 K (24%; +37 K) with graphite, against 86 K. Temperatures outside 50 to 650 °C count as those ends, and without graphite 9 of the 15 precursors didn't decompose below 650 °C. Most of the processes that grew the metal burn the ligands of Ru, Rh or Ir, and none confirms the model's growth from a chloride, or of a silicide or an aluminide. The model also missed our pass mark on published processes for Co, Cu, Ni, Pt, W and four nitrides, with no silicide or aluminide among them. They were listed beforehand, but the model was then changed after runs on closely related cycles, and a few weren't calculated. In rev-vdW-DF2 it grew the metal in 13 of 15 that did (7 if every adsorbate crowds every other, and 4 in RPBE), though two of those were only a Cu precursor's own decomposition. The count stayed at 13 until more of nitrogen's steps were added, which made it 14, but that came after these results had been seen, so the gain is no test. It grew the metal in just 2 of 12 more that had been set aside as poorer tests. It grew a conducting nitride in 2 of 10 that did, and only from 450 °C. Of 28 that gave an oxide, another nitride or nothing, it wrongly grew the conductor in 11 (4 with that crowding), and nothing in 14. With O₂ or O₃ as the only co-reactant, all 12 processes of Co, Cu, Ni and W really gave oxides, but it gave the metal in 7. It was off by a mean 122 K (23% of the absolute temperature; +89 K with its sign) in 11 lowest reported temperatures of growth, most of all on the nitrides, against 79 K for guessing their median. In 11 temperatures of decomposition, many only bounds and none on Cu or Ni, it was off by 264 K (51%; +264 K), or 135 K (26%; +84 K) with graphite, against 66 K. Those figures count as 650 °C the 2 that didn't grow below that, and the 7 that didn't decompose (1 with graphite)."], "members": [{"member": "Mo₃Si(110)", "note": "None up to 923 K in RPBE. Perhaps lower in rev-vdW-DF2. Any metal from the precursor by itself grows at this compound face's rates, though it would soon cover the face, so such growth may be false. The precursor's carbon has no sink in the model's main runs, so any that stays shuts the face, and limits the growth by assumption. A lack of deposition by the precursor alone, or a window's upper end, is therefore no sign that it's stable. In the other limit, if its carbon can also become graphite with no barrier, which may be too easy, the precursor alone first goes on depositing at 250 °C in rev-vdW-DF2. Only bare C atoms and chains become graphite, so any other fragments can jam the face, and delay that by over 100 K. Near or below the simulated amounts of N*, DFT's layers rebuild the face or react, so their saturation is unsure, and a real face may go on reacting.", "rev-vdW-DF2": 323.0, "r²SCAN+rVV10": 348.0, "optB88-vdW": 348.0}, {"member": "Mo₅Si₃(110)", "note": "None up to 923 K in RPBE. Perhaps lower in rev-vdW-DF2, r²SCAN+rVV10 and optB88-vdW. Any metal from the precursor by itself grows at this compound face's rates, though it would soon cover the face, so such growth may be false. The precursor's carbon has no sink in the model's main runs, so any that stays shuts the face, and limits the growth by assumption. A lack of deposition by the precursor alone, or a window's upper end, is therefore no sign that it's stable. In the other limit, if its carbon can also become graphite with no barrier, which may be too easy, the precursor alone first goes on depositing at 475 °C in rev-vdW-DF2. Only bare C atoms and chains become graphite, so any other fragments can jam the face, and delay that by over 100 K.", "rev-vdW-DF2": 323.0, "r²SCAN+rVV10": 323.0, "optB88-vdW": 323.0}, {"member": "hexagonal MoSi₂(10-11)", "note": "None up to 923 K in RPBE. Perhaps lower in rev-vdW-DF2, r²SCAN+rVV10 and optB88-vdW. Any metal from the precursor by itself grows at this compound face's rates, though it would soon cover the face, so such growth may be false. The precursor's carbon has no sink in the model's main runs, so any that stays shuts the face, and limits the growth by assumption. A lack of deposition by the precursor alone, or a window's upper end, is therefore no sign that it's stable. In the other limit, if its carbon can also become graphite with no barrier, which may be too easy, the precursor alone first goes on depositing at 550 °C in rev-vdW-DF2. Only bare C atoms and chains become graphite, so any other fragments can jam the face, and delay that by over 100 K. Near or below the simulated amounts of N*, DFT's layers rebuild the face or react, so their saturation is unsure, and a real face may go on reacting.", "rev-vdW-DF2": 323.0, "r²SCAN+rVV10": 323.0, "optB88-vdW": 323.0}, {"member": "tetragonal MoSi₂(110)", "note": "None up to 923 K in RPBE. Perhaps lower in rev-vdW-DF2, r²SCAN+rVV10 and optB88-vdW. Any metal from the precursor by itself grows at this compound face's rates, though it would soon cover the face, so such growth may be false. The precursor's carbon has no sink in the model's main runs, so any that stays shuts the face, and limits the growth by assumption. A lack of deposition by the precursor alone, or a window's upper end, is therefore no sign that it's stable. In the other limit, if its carbon can also become graphite with no barrier, which may be too easy, the precursor alone first goes on depositing at 400 °C in rev-vdW-DF2. Only bare C atoms and chains become graphite, so any other fragments can jam the face, and delay that by over 100 K.", "rev-vdW-DF2": 323.0, "r²SCAN+rVV10": 323.0, "optB88-vdW": 323.0}, {"member": "tetragonal MoSi₂(112)", "note": "None up to 923 K in rev-vdW-DF2, r²SCAN+rVV10, optB88-vdW and RPBE. Any metal from the precursor by itself grows at this compound face's rates, though it would soon cover the face, so such growth may be false. The precursor's carbon has no sink in the model's main runs, so any that stays shuts the face, and limits the growth by assumption. A lack of deposition by the precursor alone, or a window's upper end, is therefore no sign that it's stable. In the other limit, if its carbon can also become graphite with no barrier, which may be too easy, the precursor alone first goes on depositing at 500 °C in rev-vdW-DF2. Only bare C atoms and chains become graphite, so any other fragments can jam the face, and delay that by over 100 K. Near or below the simulated amounts of N*, DFT's layers rebuild the face or react, so their saturation is unsure, and a real face may go on reacting."}], "agreement": {"margin": 25.0, "all methods": {"on_each_member's_sign": {"agree": 4, "disagree": 0}, "on_each_pair's_order": {"agree": 0, "disagree": 0, "too_close_to_tell": 6}}, "r²SCAN+rVV10 against rev-vdW-DF2": {"on_each_member's_sign": {"agree": 4, "disagree": 0}, "on_each_pair's_order": {"agree": 0, "disagree": 0, "too_close_to_tell": 6}, "mean_difference": 6.25, "mean_absolute_difference_as_percent_of_the_mean_size": 1.9, "mean_absolute_difference_in_changes_between_members_as_percent_of_their_mean_size": null}, "optB88-vdW against rev-vdW-DF2": {"on_each_member's_sign": {"agree": 4, "disagree": 0}, "on_each_pair's_order": {"agree": 0, "disagree": 0, "too_close_to_tell": 6}, "mean_difference": 6.25, "mean_absolute_difference_as_percent_of_the_mean_size": 1.9, "mean_absolute_difference_in_changes_between_members_as_percent_of_their_mean_size": null}}}, {"quantity": "the lowest temperature at which the precursor by itself goes on depositing if its carbon can also become graphite with no barrier, in K", "methods_and_checks": ["Our own mean-field simulations of thermal ALD on one face of the film, every 25 °C from 50 to 650 °C, with rate constants from plane-wave DFT: rev-vdW-DF2's structures and vibrations, and each functional's single points. Doses are 10 Pa of the precursor for 2 s and 100 Pa of each co-reactant for 10 s. optB88-vdW is close kin to rev-vdW-DF2, and RPBE has no dispersion, which can give a molecule a false barrier to landing. The model has only the film's own surface and buries free carbon only where a quantity says so, so it can miss the decomposition that ends a real window. It assumes that by-products never return, so that an uphill cycle can run, that a dose of Si or B limits itself, and that just one layer of a compound film can react in a cycle, and mixes freely. It also assumes that H and a co-reactant's own species don't crowd the precursor's, though in DFT's layers they do. Many windows rest on that, so a note gives rev-vdW-DF2's value with shared crowding where it differs. Each cycle has its own list of steps, whose choice can change a carbon-bearing precursor's growth hundreds of times, and decide whether there is any. A full layer can jam, since a step's products need their whole size in it, which can give a false lack of growth. Growth can be very sensitive to those sizes: making one residue 7% smaller cut one cycle's a hundredfold, and giving fragments that differ only in H their own sizes, in place of one, moved some onsets by over 200 K, in several functionals alike. Growth counts as the film's where it's near its composition, the precursor doesn't go on depositing with its residues, and no one foreign solid stays favoured, with over one atom a nm² of its foreign elements on the face, through all the doses (in unlimited growth, the precursor's) of the last cycle, or of most of the last ones where they swing. One usually is after some dose, so a real film may be impure. Growth doesn't count as self-limited where a longer dose of the precursor, or of a co-reactant with Al or Zn, was found to raise the deposit steeply, to several layers. All four functionals put every checked deposition from a halide, a carbonyl or RuO4 too far uphill, by about half of its enthalpy's mean size, so a lack of growth, or etching, may be false even where they agree. This model missed our pass mark against published processes (70% of each outcome right, and temperatures within 50 K, better than guessing their median and 75% in order). So did an earlier version, whose cases guided its changes. It ran at its own doses, on flat faces, and is fitted to no case, but wasn't built blind to any. Growth counted, self-limited or not, at any temperature that the paper tried, unless one foreign solid stayed favoured. The figures are rev-vdW-DF2's. Its new cases are too few for a pass. Of 6 processes that grew the metal, it grew it in 3, but all of those are just old cases with one more dose. In 6 that grew an oxide or a nitride, it grew no metal, but nothing else either. For 7 precursors, its temperatures of decomposition were a mean 219 K from the published ones (42% of the absolute temperature; +162 K with its sign), or 120 K (23%; +40 K) if their carbon can become graphite, against 85 K for guessing their median. Many of the published ones are only upper bounds, and one is disputed. On the old cases, which are no test of the changes, it grew the metal in 19 of the 24 that did (RPBE in 4, and rev-vdW-DF2 in 2 if every adsorbate crowds every other), and wrongly in 3 of the 11 that didn't. It was off by 78 K (16%; +58 K) in 18 lowest reported temperatures of growth, against 47 K for guessing, and by 267 K (50%; +255 K) in 8 of decomposition, or 126 K (24%; +37 K) with graphite, against 86 K. Temperatures outside 50 to 650 °C count as those ends, and without graphite 9 of the 15 precursors didn't decompose below 650 °C. Most of the processes that grew the metal burn the ligands of Ru, Rh or Ir, and none confirms the model's growth from a chloride, or of a silicide or an aluminide. The model also missed our pass mark on published processes for Co, Cu, Ni, Pt, W and four nitrides, with no silicide or aluminide among them. They were listed beforehand, but the model was then changed after runs on closely related cycles, and a few weren't calculated. In rev-vdW-DF2 it grew the metal in 13 of 15 that did (7 if every adsorbate crowds every other, and 4 in RPBE), though two of those were only a Cu precursor's own decomposition. The count stayed at 13 until more of nitrogen's steps were added, which made it 14, but that came after these results had been seen, so the gain is no test. It grew the metal in just 2 of 12 more that had been set aside as poorer tests. It grew a conducting nitride in 2 of 10 that did, and only from 450 °C. Of 28 that gave an oxide, another nitride or nothing, it wrongly grew the conductor in 11 (4 with that crowding), and nothing in 14. With O₂ or O₃ as the only co-reactant, all 12 processes of Co, Cu, Ni and W really gave oxides, but it gave the metal in 7. It was off by a mean 122 K (23% of the absolute temperature; +89 K with its sign) in 11 lowest reported temperatures of growth, most of all on the nitrides, against 79 K for guessing their median. In 11 temperatures of decomposition, many only bounds and none on Cu or Ni, it was off by 264 K (51%; +264 K), or 135 K (26%; +84 K) with graphite, against 66 K. Those figures count as 650 °C the 2 that didn't grow below that, and the 7 that didn't decompose (1 with graphite)."], "members": [{"member": "Mo₃Si(110)", "note": "No temperature can be given in RPBE. Any metal from the precursor by itself grows at this compound face's rates, though it would soon cover the face, so such growth may be false. The precursor's carbon has no sink in the model's main runs, so any that stays shuts the face, and limits the growth by assumption. A lack of deposition by the precursor alone, or a window's upper end, is therefore no sign that it's stable. In the other limit, if its carbon can also become graphite with no barrier, which may be too easy, the precursor alone first goes on depositing at 250 °C in rev-vdW-DF2. Only bare C atoms and chains become graphite, so any other fragments can jam the face, and delay that by over 100 K. Near or below the simulated amounts of N*, DFT's layers rebuild the face or react, so their saturation is unsure, and a real face may go on reacting.", "rev-vdW-DF2": 523.0, "optB88-vdW": 573.0}, {"member": "Mo₅Si₃(110)", "note": "No temperature can be given in RPBE. Any metal from the precursor by itself grows at this compound face's rates, though it would soon cover the face, so such growth may be false. The precursor's carbon has no sink in the model's main runs, so any that stays shuts the face, and limits the growth by assumption. A lack of deposition by the precursor alone, or a window's upper end, is therefore no sign that it's stable. In the other limit, if its carbon can also become graphite with no barrier, which may be too easy, the precursor alone first goes on depositing at 475 °C in rev-vdW-DF2. Only bare C atoms and chains become graphite, so any other fragments can jam the face, and delay that by over 100 K.", "rev-vdW-DF2": 748.0, "optB88-vdW": 798.0}, {"member": "hexagonal MoSi₂(10-11)", "note": "No temperature can be given in RPBE. Any metal from the precursor by itself grows at this compound face's rates, though it would soon cover the face, so such growth may be false. The precursor's carbon has no sink in the model's main runs, so any that stays shuts the face, and limits the growth by assumption. A lack of deposition by the precursor alone, or a window's upper end, is therefore no sign that it's stable. In the other limit, if its carbon can also become graphite with no barrier, which may be too easy, the precursor alone first goes on depositing at 550 °C in rev-vdW-DF2. Only bare C atoms and chains become graphite, so any other fragments can jam the face, and delay that by over 100 K. Near or below the simulated amounts of N*, DFT's layers rebuild the face or react, so their saturation is unsure, and a real face may go on reacting.", "r²SCAN+rVV10": 923.0}, {"member": "tetragonal MoSi₂(110)", "note": "No temperature can be given in RPBE. Any metal from the precursor by itself grows at this compound face's rates, though it would soon cover the face, so such growth may be false. The precursor's carbon has no sink in the model's main runs, so any that stays shuts the face, and limits the growth by assumption. A lack of deposition by the precursor alone, or a window's upper end, is therefore no sign that it's stable. In the other limit, if its carbon can also become graphite with no barrier, which may be too easy, the precursor alone first goes on depositing at 400 °C in rev-vdW-DF2. Only bare C atoms and chains become graphite, so any other fragments can jam the face, and delay that by over 100 K.", "rev-vdW-DF2": 673.0, "r²SCAN+rVV10": 873.0, "optB88-vdW": 673.0}, {"member": "tetragonal MoSi₂(112)", "note": "No temperature can be given in RPBE. With shared crowding, 573 K. Any metal from the precursor by itself grows at this compound face's rates, though it would soon cover the face, so such growth may be false. The precursor's carbon has no sink in the model's main runs, so any that stays shuts the face, and limits the growth by assumption. A lack of deposition by the precursor alone, or a window's upper end, is therefore no sign that it's stable. In the other limit, if its carbon can also become graphite with no barrier, which may be too easy, the precursor alone first goes on depositing at 500 °C in rev-vdW-DF2. Only bare C atoms and chains become graphite, so any other fragments can jam the face, and delay that by over 100 K. Near or below the simulated amounts of N*, DFT's layers rebuild the face or react, so their saturation is unsure, and a real face may go on reacting.", "rev-vdW-DF2": 773.0, "r²SCAN+rVV10": 523.0, "optB88-vdW": 798.0}]}, {"quantity": "the width of the film's window of self-limited growth up to 400 °C, in K (25 for each temperature in it)", "methods_and_checks": ["Our own mean-field simulations of thermal ALD on one face of the film, every 25 °C from 50 to 650 °C, with rate constants from plane-wave DFT: rev-vdW-DF2's structures and vibrations, and each functional's single points. Doses are 10 Pa of the precursor for 2 s and 100 Pa of each co-reactant for 10 s. optB88-vdW is close kin to rev-vdW-DF2, and RPBE has no dispersion, which can give a molecule a false barrier to landing. The model has only the film's own surface and buries free carbon only where a quantity says so, so it can miss the decomposition that ends a real window. It assumes that by-products never return, so that an uphill cycle can run, that a dose of Si or B limits itself, and that just one layer of a compound film can react in a cycle, and mixes freely. It also assumes that H and a co-reactant's own species don't crowd the precursor's, though in DFT's layers they do. Many windows rest on that, so a note gives rev-vdW-DF2's value with shared crowding where it differs. Each cycle has its own list of steps, whose choice can change a carbon-bearing precursor's growth hundreds of times, and decide whether there is any. A full layer can jam, since a step's products need their whole size in it, which can give a false lack of growth. Growth can be very sensitive to those sizes: making one residue 7% smaller cut one cycle's a hundredfold, and giving fragments that differ only in H their own sizes, in place of one, moved some onsets by over 200 K, in several functionals alike. Growth counts as the film's where it's near its composition, the precursor doesn't go on depositing with its residues, and no one foreign solid stays favoured, with over one atom a nm² of its foreign elements on the face, through all the doses (in unlimited growth, the precursor's) of the last cycle, or of most of the last ones where they swing. One usually is after some dose, so a real film may be impure. Growth doesn't count as self-limited where a longer dose of the precursor, or of a co-reactant with Al or Zn, was found to raise the deposit steeply, to several layers. All four functionals put every checked deposition from a halide, a carbonyl or RuO4 too far uphill, by about half of its enthalpy's mean size, so a lack of growth, or etching, may be false even where they agree. This model missed our pass mark against published processes (70% of each outcome right, and temperatures within 50 K, better than guessing their median and 75% in order). So did an earlier version, whose cases guided its changes. It ran at its own doses, on flat faces, and is fitted to no case, but wasn't built blind to any. Growth counted, self-limited or not, at any temperature that the paper tried, unless one foreign solid stayed favoured. The figures are rev-vdW-DF2's. Its new cases are too few for a pass. Of 6 processes that grew the metal, it grew it in 3, but all of those are just old cases with one more dose. In 6 that grew an oxide or a nitride, it grew no metal, but nothing else either. For 7 precursors, its temperatures of decomposition were a mean 219 K from the published ones (42% of the absolute temperature; +162 K with its sign), or 120 K (23%; +40 K) if their carbon can become graphite, against 85 K for guessing their median. Many of the published ones are only upper bounds, and one is disputed. On the old cases, which are no test of the changes, it grew the metal in 19 of the 24 that did (RPBE in 4, and rev-vdW-DF2 in 2 if every adsorbate crowds every other), and wrongly in 3 of the 11 that didn't. It was off by 78 K (16%; +58 K) in 18 lowest reported temperatures of growth, against 47 K for guessing, and by 267 K (50%; +255 K) in 8 of decomposition, or 126 K (24%; +37 K) with graphite, against 86 K. Temperatures outside 50 to 650 °C count as those ends, and without graphite 9 of the 15 precursors didn't decompose below 650 °C. Most of the processes that grew the metal burn the ligands of Ru, Rh or Ir, and none confirms the model's growth from a chloride, or of a silicide or an aluminide. The model also missed our pass mark on published processes for Co, Cu, Ni, Pt, W and four nitrides, with no silicide or aluminide among them. They were listed beforehand, but the model was then changed after runs on closely related cycles, and a few weren't calculated. In rev-vdW-DF2 it grew the metal in 13 of 15 that did (7 if every adsorbate crowds every other, and 4 in RPBE), though two of those were only a Cu precursor's own decomposition. The count stayed at 13 until more of nitrogen's steps were added, which made it 14, but that came after these results had been seen, so the gain is no test. It grew the metal in just 2 of 12 more that had been set aside as poorer tests. It grew a conducting nitride in 2 of 10 that did, and only from 450 °C. Of 28 that gave an oxide, another nitride or nothing, it wrongly grew the conductor in 11 (4 with that crowding), and nothing in 14. With O₂ or O₃ as the only co-reactant, all 12 processes of Co, Cu, Ni and W really gave oxides, but it gave the metal in 7. It was off by a mean 122 K (23% of the absolute temperature; +89 K with its sign) in 11 lowest reported temperatures of growth, most of all on the nitrides, against 79 K for guessing their median. In 11 temperatures of decomposition, many only bounds and none on Cu or Ni, it was off by 264 K (51%; +264 K), or 135 K (26%; +84 K) with graphite, against 66 K. Those figures count as 650 °C the 2 that didn't grow below that, and the 7 that didn't decompose (1 with graphite)."], "members": [{"member": "Mo₃Si(110)", "note": "Any metal from the precursor by itself grows at this compound face's rates, though it would soon cover the face, so such growth may be false. The precursor's carbon has no sink in the model's main runs, so any that stays shuts the face, and limits the growth by assumption. A lack of deposition by the precursor alone, or a window's upper end, is therefore no sign that it's stable. In the other limit, if its carbon can also become graphite with no barrier, which may be too easy, the precursor alone first goes on depositing at 250 °C in rev-vdW-DF2. Only bare C atoms and chains become graphite, so any other fragments can jam the face, and delay that by over 100 K. Near or below the simulated amounts of N*, DFT's layers rebuild the face or react, so their saturation is unsure, and a real face may go on reacting.", "rev-vdW-DF2": 0.0, "r²SCAN+rVV10": 0.0, "optB88-vdW": 0.0, "RPBE": 0.0}, {"member": "Mo₅Si₃(110)", "note": "Any metal from the precursor by itself grows at this compound face's rates, though it would soon cover the face, so such growth may be false. The precursor's carbon has no sink in the model's main runs, so any that stays shuts the face, and limits the growth by assumption. A lack of deposition by the precursor alone, or a window's upper end, is therefore no sign that it's stable. In the other limit, if its carbon can also become graphite with no barrier, which may be too easy, the precursor alone first goes on depositing at 475 °C in rev-vdW-DF2. Only bare C atoms and chains become graphite, so any other fragments can jam the face, and delay that by over 100 K.", "rev-vdW-DF2": 0.0, "r²SCAN+rVV10": 0.0, "optB88-vdW": 0.0, "RPBE": 0.0}, {"member": "hexagonal MoSi₂(10-11)", "note": "Any metal from the precursor by itself grows at this compound face's rates, though it would soon cover the face, so such growth may be false. The precursor's carbon has no sink in the model's main runs, so any that stays shuts the face, and limits the growth by assumption. A lack of deposition by the precursor alone, or a window's upper end, is therefore no sign that it's stable. In the other limit, if its carbon can also become graphite with no barrier, which may be too easy, the precursor alone first goes on depositing at 550 °C in rev-vdW-DF2. Only bare C atoms and chains become graphite, so any other fragments can jam the face, and delay that by over 100 K. Near or below the simulated amounts of N*, DFT's layers rebuild the face or react, so their saturation is unsure, and a real face may go on reacting.", "rev-vdW-DF2": 0.0, "r²SCAN+rVV10": 0.0, "optB88-vdW": 0.0, "RPBE": 0.0}, {"member": "tetragonal MoSi₂(110)", "note": "Any metal from the precursor by itself grows at this compound face's rates, though it would soon cover the face, so such growth may be false. The precursor's carbon has no sink in the model's main runs, so any that stays shuts the face, and limits the growth by assumption. A lack of deposition by the precursor alone, or a window's upper end, is therefore no sign that it's stable. In the other limit, if its carbon can also become graphite with no barrier, which may be too easy, the precursor alone first goes on depositing at 400 °C in rev-vdW-DF2. Only bare C atoms and chains become graphite, so any other fragments can jam the face, and delay that by over 100 K.", "rev-vdW-DF2": 0.0, "r²SCAN+rVV10": 0.0, "optB88-vdW": 0.0, "RPBE": 0.0}, {"member": "tetragonal MoSi₂(112)", "note": "Any metal from the precursor by itself grows at this compound face's rates, though it would soon cover the face, so such growth may be false. The precursor's carbon has no sink in the model's main runs, so any that stays shuts the face, and limits the growth by assumption. A lack of deposition by the precursor alone, or a window's upper end, is therefore no sign that it's stable. In the other limit, if its carbon can also become graphite with no barrier, which may be too easy, the precursor alone first goes on depositing at 500 °C in rev-vdW-DF2. Only bare C atoms and chains become graphite, so any other fragments can jam the face, and delay that by over 100 K. Near or below the simulated amounts of N* and Si*, DFT's layers rebuild the face or react, so their saturation is unsure, and a real face may go on reacting.", "rev-vdW-DF2": 0.0, "r²SCAN+rVV10": 0.0, "optB88-vdW": 0.0, "RPBE": 0.0}], "agreement": {"margin": 25.0, "all methods but RPBE": {"on_each_member's_sign": {"agree": 0, "disagree": 0, "too_close_to_tell": 5}, "on_each_pair's_order": {"agree": 0, "disagree": 0, "too_close_to_tell": 10}}, "all methods": {"on_each_member's_sign": {"agree": 0, "disagree": 0, "too_close_to_tell": 5}, "on_each_pair's_order": {"agree": 0, "disagree": 0, "too_close_to_tell": 10}}, "r²SCAN+rVV10 against rev-vdW-DF2": {"on_each_member's_sign": {"agree": 0, "disagree": 0, "too_close_to_tell": 5}, "on_each_pair's_order": {"agree": 0, "disagree": 0, "too_close_to_tell": 10}, "mean_difference": 0.0, "mean_absolute_difference_as_percent_of_the_mean_size": null, "mean_absolute_difference_in_changes_between_members_as_percent_of_their_mean_size": null}, "optB88-vdW against rev-vdW-DF2": {"on_each_member's_sign": {"agree": 0, "disagree": 0, "too_close_to_tell": 5}, "on_each_pair's_order": {"agree": 0, "disagree": 0, "too_close_to_tell": 10}, "mean_difference": 0.0, "mean_absolute_difference_as_percent_of_the_mean_size": null, "mean_absolute_difference_in_changes_between_members_as_percent_of_their_mean_size": null}, "RPBE against rev-vdW-DF2": {"on_each_member's_sign": {"agree": 0, "disagree": 0, "too_close_to_tell": 5}, "on_each_pair's_order": {"agree": 0, "disagree": 0, "too_close_to_tell": 10}, "mean_difference": 0.0, "mean_absolute_difference_as_percent_of_the_mean_size": null, "mean_absolute_difference_in_changes_between_members_as_percent_of_their_mean_size": null}}}]}